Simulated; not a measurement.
{"formula": "LaAuBi", "space_group": "P6_3/mmc", "property": "orbital make-up of the electronic states", "method": {"name": "r²SCAN+rVV10, with Löwdin's projections of the states", "program": "our DFT code", "known_error": "In our tests on 61 crystals, our DFT code and VASP agreed within 0.05 eV on a centre and 1 point on a share nine times in ten, but another choice of orbitals often changes a share by 10 to 60% of itself, and typically moves a centre by 0.1 eV, or by 0.3 for an early metal's d and 0.7 for a metal's p."}, "notes": ["Our DFT code projects the states on free atoms' orbitals, made orthogonal by Löwdin's method, and our own script averages over energy, so counts and shares are approximate.", "A shell's centre is the mean energy of the middle 80% of its filled states, over all its element's atoms, and its marks are the means around their 10% and 90% points. Its count includes its share of the bonds, so a formally empty shell has one too.", "Energies are from the Fermi level, and states are counted down to −12 eV, or −17 for La 5d, Bi 6s and Bi 6p. A shell may have gaps between its marks, so its centre is a mean and needn't be a level. Weight in a distant band can pull a mark far out, and the centre too.", "Densities of states are of both spins, and are converged to about 5%, except beside narrow peaks and in dips. Those at the Fermi level are averaged over about 0.1 eV, so beside a steep edge they take in its tail.", "The rest of the states lies in shells that aren't named, such as most elements' outer s, or in no orbital, as between the atoms. Most metals' empty p shells aren't projected on, so their neighbours' counts and shares take in part of that weight.", "The d shell of La is wide enough to take in part of the neighbours' states, so its weight in the filled states and at the Fermi level can be too high.", "The f shell of La is empty in the free atom, so its count is mixed in from other states, and its weight in the filled states and at the Fermi level depends much on the projection.", "These states are calculated without spin–orbit coupling, which would split Au 5d and Bi 6p."], "values": {"filled_shells": {"La 5d": {"electrons_per_atom": 2.1, "centre_eV": -2.69, "lower_mark_eV": null, "upper_mark_eV": -0.7}, "La 4f": {"electrons_per_atom": 0.2, "centre_eV": -2.11, "lower_mark_eV": -5.3, "upper_mark_eV": -0.5}, "Au 5d": {"electrons_per_atom": 9.6, "centre_eV": -4.93, "lower_mark_eV": -5.6, "upper_mark_eV": -3.5}, "Bi 6s": {"electrons_per_atom": 1.7, "centre_eV": -11.37, "lower_mark_eV": -11.6, "upper_mark_eV": -8.2}, "Bi 6p": {"electrons_per_atom": 3.7, "centre_eV": -2.76, "lower_mark_eV": -5.5, "upper_mark_eV": -1.1}}, "states_at_the_fermi_level_per_eV_per_atom": 0.043, "mean_states_per_eV_per_atom_in_ranges_from_the_fermi_level": {"−1.5 to 0 eV": 0.38, "−0.3 to 0 eV": 0.071, "0 to 0.3 eV": 0.048, "0 to 1.5 eV": 0.97}, "shares_at_the_fermi_level_percent": {"La 5d": 43, "Bi 6p": 20, "La 4f": 11, "Bi 6s": 5, "Au 5d": 4, "the rest": 18}, "states_at_the_fermi_level_per_eV_per_atom_of_its_element": {"La 5d": 0.055, "La 4f": 0.014, "Au 5d": 0.005, "Bi 6s": 0.007, "Bi 6p": 0.026}}, "structure": {"cell": {"a": 4.763, "c": 17.158}, "sites": [["La", "2a", 0, 0, 0], ["La", "2b", 0, 0, 0.25], ["Au", "4f", "1/3", "2/3", 0.1662], ["Bi", "4f", "1/3", "2/3", 0.6091]], "relaxed_in": "r²SCAN+rVV10", "starting_structure": "a guess, made by putting other elements into another crystal's structure, and relaxing or resizing it with learned potentials"}, "ground_state": {"method": "r²SCAN+rVV10", "program": "our DFT code", "energy_above_hull_meV_per_atom": 30, "magnetic_order": "none"}, "notes_on_the_results": {"notes": ["Part of La 5d lies far down, among the s bands, which pull its lower mark down to −7.5 eV, so that isn't given as a value.", "Within 1.5 eV of the Fermi level the density of states, per eV and atom and averaged over about 0.1 eV, is highest (4.90) at the upper end of that range. Within 1.5 eV of the Fermi level it is lowest (0.029) at +0.05 eV."]}, "run_times": {"this_property": ["Our DFT code, r²SCAN+rVV10 single point with density of states (12 atoms, 243 k-points, 1,024-point k-mesh for the density of states): 28 s on 16 vCPUs (AMD EPYC)."]}}